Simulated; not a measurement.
{"formula": "YSb5O12", "space_group": "R-3m", "property": "effective masses", "method": {"name": "r²SCAN without spin–orbit coupling or phonons, as the bare bands' conductivity masses, averaged over each edge's carriers at 300 K", "program": "The DFT code and BoltzTraP2 26.3.1", "known_error": "In our tests against HSE06 with spin–orbit coupling, r²SCAN's mean masses were 8% off for the electrons of 12 semiconductors and 13% off for the holes of nine, which were mostly too light."}, "notes": ["A carrier's mass is the harmonic mean over directions.", "The distance to the next band is the least at one k-point, among the states within 0.1 eV of the edge.", "Coordinates of k are in the reciprocal axes of the conventional cell.", "The remaining notes are on the crystal's structure and ground state.", "The gap in r²SCAN is typically 20 to 30% too narrow, by our tests."], "structure": {"cell": {"a": 7.274, "c": 15.963}, "sites": [["Y", "3a", 0, 0, 0], ["Sb", "6c", 0, 0, 0.3539], ["Sb", "9d", 0.5, 0, 0.5], ["O", "18h", 0.1236, 0.8764, 0.1305], ["O", "18h", 0.1323, 0.8677, 0.7131]], "relaxed_in": "r²SCAN", "starting_structure": "a guess, made by putting other elements into another crystal's structure, and relaxing or resizing it with learned potentials"}, "values": {"electron_mass_mₑ": 1.5, "electron_masses_by_direction_mₑ": {"in the ab plane": 1.4, "along c": 1.8}, "electron_density_of_states_mass_mₑ": 4.1, "effective_density_of_conduction_states_at_300_K_per_cm3": 2.1e+20, "conduction_bottom_at": "zone-boundary point k = (0.5, 0, 0.5)", "distance_to_the_next_conduction_band_eV": 1.01, "hole_mass_mₑ": 1.9, "hole_masses_by_direction_mₑ": {"in the ab plane": 1.4, "along c": 5.0}, "hole_density_of_states_mass_mₑ": 6.4, "effective_density_of_valence_states_at_300_K_per_cm3": 4.1e+20, "valence_top_at": "zone-boundary point k = (0, 0.5, 1)", "distance_to_the_next_valence_band_eV": 0.05}, "ground_state": {"method": "r²SCAN", "program": "dft", "energy_above_hull_meV_per_atom": 39, "magnetic_order": "none"}, "run_times": {"this_property": ["r²SCAN single point with band energies (18 atoms, 50 k-points, bands at 32 k-points): 15 s on 4 vCPUs (AMD EPYC).", "r²SCAN single point with band energies, 4 runs (18 atoms, 50 k-points): from 16 s (bands at 197 k-points) to 23 s (bands at 320 k-points) on 16 vCPUs (AMD EPYC), summing to 79 s.", "BoltzTraP2, band interpolation and Boltzmann transport (18 atoms, 4 bands, 449 irreducible k-points): 3 s on 4 vCPUs (Intel Xeon).", "Together these used 22 vCPU-minutes."]}}